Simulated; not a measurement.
{"property": "segregation of a dopant, solute or vacancy to a planar fault", "host": "Pt", "host_structure": "fcc", "fault": "top of the slip by 1/6[1 1 -2] on (1 1 1)", "guest": "Te on a site of Pt", "series": ["Guests on sites of Pt at the top of the slip by 1/6[1 1 -2] on (1 1 1) in fcc Pt"], "definition": "A segregation energy is that of the cell with the guest at a site, less that with it at the reference, 10.3 Å from the fault's middle. A negative one means that the fault binds the guest. The crystal has slipped by 0.88 of the vector, where its energy is highest, so a negative one lowers the barrier to slip.", "method": "r²SCAN, with plane waves and PAW, in a fixed periodic cell of 120 sites, in which the faults lie 23 Å apart and the guest 9.7 Å from its images. The learned potential PET-MAD, which knows no charge, relaxed 15 starts, with the guest or its neighbours pushed off each site. r²SCAN relaxed every atom, from each ideal site, keeping each start's symmetry, with each atomic plane's centre held sideways. The plane waves faded out smoothly about a cutoff of 570 eV, with Gaussian smearing of 0.2 eV, and energies are taken to zero width. It was relaxed on 4×4×1 k-points, and its energy is on 7×7×2. The DFT code's search for lower electronic states ran on each final structure, on the coarser mesh, and included magnetic ones. PBEsol and RPBE repeated the main sites as single points on r²SCAN's structures, at 330 and 330 eV. The structures were scaled by 0.994 for PBEsol and 1.013 for RPBE, which brings the pure host to that functional's own volume. There is no spin–orbit coupling, and no vibration or temperature. Neighbours are listed out to 3.40 Å, or to 1.22 times the nearest one's distance if that is more.", "known_errors": "These segregation energies haven't been checked against measurements. Wider or longer cells, or denser k-meshes, moved the energies of ten substitutional solutes in nonmagnetic elemental metals by 0.005 eV (5%) on average, and at most by 0.02. Larger cells weren't tried in compounds. A search with three times the starts and no symmetry changed one of 13 cases drawn at random, none of them an interstitial, by over 0.01 eV. That was Ni in TiN, by 0.06, which can leave its site in several directions. A metal's expansion is an estimate, corrected by the finer mesh's stress and a guessed stiffness, and can differ by 0.05 Å from its relaxed structure's.", "segregation_energy_on_the_site_nearest_the_fault's_middle_eV": {"r2SCAN": -0.313, "PBEsol": -0.313, "RPBE": -0.286}, "agreement": "The methods agree on the sign. They span 0.027, or 9% of their mean size.", "sites": [{"height_ang": -1.17, "segregation_energy_eV": {"r2SCAN": -0.313, "PBEsol": -0.313, "RPBE": -0.286}, "r2SCAN": {"without_the_guest": {"neighbours_ang": "8 Pt at 2.787, 3 Pt at 2.806, 1 Pt at 2.950", "bader_charge_e": -0.01}, "neighbours_ang": "2 Pt at 2.795, 3 Pt at 2.816, 1 Pt at 2.821, 2 Pt at 2.828, 1 Pt at 2.847, 2 Pt at 2.853, 1 Pt at 2.994", "move_off_the_site_ang": 0.03, "bader_charge_e": 0.82, "segregation_on_the_coarser_mesh_eV": -0.301}}, {"height_ang": -3.47, "segregation_energy_eV": {"r2SCAN": -0.151, "PBEsol": -0.156, "RPBE": -0.144}, "r2SCAN": {"without_the_guest": {"neighbours_ang": "3 Pt at 2.782, 6 Pt at 2.787, 3 Pt at 2.806", "bader_charge_e": 0.01}, "neighbours_ang": "1 Pt at 2.792, 1 Pt at 2.798, 3 Pt at 2.805, 4 Pt at 2.814, 2 Pt at 2.873, 1 Pt at 2.877", "move_off_the_site_ang": 0.09, "bader_charge_e": 0.85, "segregation_on_the_coarser_mesh_eV": -0.136}}, {"height_ang": -5.74, "segregation_energy_eV": {"r2SCAN": 0.006}, "r2SCAN": {"without_the_guest": {"neighbours_ang": "6 Pt at 2.784, 6 Pt at 2.787", "bader_charge_e": 0.0}, "neighbours_ang": "1 Pt at 2.795, 2 Pt at 2.800, 6 Pt at 2.809, 3 Pt at 2.834", "move_off_the_site_ang": 0.02, "bader_charge_e": 0.86, "segregation_on_the_coarser_mesh_eV": 0.001}}, {"height_ang": -8.01, "segregation_energy_eV": {"r2SCAN": 0.017}, "r2SCAN": {"without_the_guest": {"neighbours_ang": "12 Pt at 2.786", "bader_charge_e": 0.0}, "neighbours_ang": "4 Pt at 2.808, 5 Pt at 2.815, 3 Pt at 2.821", "move_off_the_site_ang": 0.01, "bader_charge_e": 0.85, "segregation_on_the_coarser_mesh_eV": 0.007}}, {"height_ang": -10.29, "role": "the reference", "stands_at_eV": 0.0, "r2SCAN": {"without_the_guest": {"neighbours_ang": "12 Pt at 2.787", "bader_charge_e": 0.0}, "neighbours_ang": "6 Pt at 2.810, 5 Pt at 2.819, 1 Pt at 2.822", "move_off_the_site_ang": 0.0, "bader_charge_e": 0.84}}], "change_in_the_fault's_energy_for_each_percent_of_those_sites_mJ_per_m2": {"about": "It's an estimate for dilute guests spread at random, with no segregation. One part sums the energies on the 6 atomic planes of Pt nearest the fault, and is uncertain by about 2.4, from the reference alone. The other is from the fault's own stress, as each per cent changes the lattice by +0.13%, taken as alike along all axes.", "r2SCAN": -16.1, "its_parts": {"from_the_sites": -21.8, "from_the_lattice": 5.7}}, "relaxation_volume_at_the_reference_from_the_cell's_pressure_r2SCAN_ang3": 6.0, "clean_fault_r2SCAN": {"energy_mJ_per_m2": 338, "expansion_along_the_normal_ang": 0.09, "volume_for_each_site_ang3": 15.37}, "perfect_crystal_r2SCAN": {"space_group": "Fm-3m (225)", "unstrained_cell_to_which_the_indices_refer": {"a_ang": 3.942, "b_ang": 3.942, "c_ang": 3.942, "alpha": 90.0, "beta": 90.0, "gamma": 90.0}, "bulk_modulus_at_fixed_shape_and_sites_GPa": 271}, "structures_r2SCAN": {"about": "The atoms are those nearest the guest, in Å from it, with z along the fault's normal.", "cell_ang": [[8.361, -4.827, 0.0], [0.0, 9.655, 0.0], [-0.167, 1.513, 22.847]], "at_a_height_of_-1.17_ang": ["Te 0.000 0.000 0.000", "Pt -0.161 1.538 2.327", "Pt 1.255 -0.915 2.325", "Pt -2.814 -0.007 -0.028", "Pt -1.407 -2.440 -0.028", "Pt 1.413 2.438 -0.031", "Pt -1.410 2.443 -0.028", "Pt 2.826 -0.004 -0.034", "Pt 1.415 -2.449 -0.030", "Pt 0.005 1.618 -2.342", "Pt 1.410 -0.813 -2.343", "Pt -1.403 -0.815 -2.347", "Pt -1.602 -0.931 2.352", "Pt 2.609 1.502 2.309", "Pt -2.780 1.605 -2.338", "Pt 0.004 -3.218 -2.337", "Pt 2.789 1.606 -2.338", "Pt -2.927 1.496 2.311", "Pt -0.163 -3.291 2.311", "Pt -0.163 -0.099 4.621", "Pt 1.230 3.954 2.315", "Pt 4.041 -0.920 2.314", "Pt -4.173 -2.416 -0.039", "Pt -4.178 2.412 -0.039", "Pt -1.547 3.943 2.319", "Pt 0.005 -4.831 -0.038", "Pt 2.646 -3.319 2.317", "Pt -1.389 4.026 -2.345", "Pt -2.788 -3.222 -2.346", "Pt 2.796 -3.223 -2.346"], "at_the_reference": ["Te 0.000 0.000 0.000", "Pt 1.405 2.432 0.003", "Pt 2.809 -0.002 0.002", "Pt -1.405 2.432 0.003", "Pt -2.810 -0.002 0.002", "Pt 1.405 -2.436 0.002", "Pt -1.406 -2.437 0.002", "Pt -0.001 1.623 -2.303", "Pt 1.408 -0.814 -2.303", "Pt -1.408 -0.814 -2.303", "Pt 1.406 0.810 2.306", "Pt -1.407 0.810 2.307", "Pt -0.001 -1.627 2.306", "Pt 2.790 1.610 -2.285", "Pt -2.790 1.609 -2.285", "Pt -0.001 -3.224 -2.284", "Pt 0.000 3.221 2.289", "Pt -2.791 -1.613 2.288", "Pt 2.790 -1.613 2.289", "Pt 4.179 2.412 0.002", "Pt 0.000 4.826 0.003", "Pt -4.180 2.412 0.003", "Pt 4.184 -0.806 -2.287", "Pt -1.396 4.024 -2.287", "Pt 2.788 3.220 2.290", "Pt 2.788 -3.223 -2.286", "Pt -4.183 0.803 2.290", "Pt -2.788 3.220 2.290", "Pt -2.789 -3.223 -2.287", "Pt 1.396 -4.027 2.291"]}, "run_times": ["r²SCAN relaxation of the perfect crystal, in the DFT code (1 atoms): 16 s on 8 vCPUs (AMD EPYC).", "r²SCAN single points of the perfect crystal, in the DFT code (10 atoms): 279 s on 8 vCPUs (AMD EPYC).", "r²SCAN relaxations and single points along a slip, in the DFT code, 2 runs (10 atoms): 552 to 7,448 s each on 16 vCPUs (Intel Xeon, Intel Xeon 6975P-C).", "a search of a guest's sites and forms on the learned potential PET-MAD (120 atoms): 69 s on 16 vCPUs (AMD EPYC).", "r²SCAN runs of the wide cell without a guest, in the DFT code, 2 runs (120 atoms): 312 to 2,115 s each on 16 vCPUs (Intel Xeon 6975P-C).", "r²SCAN relaxation and single point of a guest at one site, in the DFT code, 4 runs (120 atoms): 88 to 103 s each on one H100.", "r²SCAN relaxation and single point of a guest at one site, in the DFT code (120 atoms): 2,618 s on 32 vCPUs (AMD EPYC 9755).", "PBEsol search for the perfect crystal's volume, in the DFT code (1 atoms): 5 s on 8 vCPUs (AMD EPYC).", "PBEsol single points on r²SCAN's structures, in the DFT code, 3 runs (120 atoms): 959 to 1,072 s each on 16 vCPUs (AMD EPYC 9755, Intel Xeon 6975P-C).", "RPBE search for the perfect crystal's volume, in the DFT code (1 atoms): 5 s on 8 vCPUs (AMD EPYC).", "RPBE single points on r²SCAN's structures, in the DFT code, 3 runs (120 atoms): 1,044 to 1,160 s each on 16 vCPUs (AMD EPYC 9755)."]}